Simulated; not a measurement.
{"formula": "Fr2NaGdF6", "space_group": "Fm-3m", "property": "magnetic ground state among collinear orders", "method": {"name": "r²SCAN", "program": "dft", "known_error": "On compounds whose moments are Gd's in our tests, it told rightly whether a magnet has a net moment or is an antiferromagnet in 74 of 88, and gave a net moment to 14 of the 68 antiferromagnets."}, "notes": ["The moments are spins alone, and a site's is that within a sphere whose radius is about 0.4 of its atom's shortest bond.", "The values with spin–orbit coupling rest on a further run, with no atom moved and the spins started along c. All the others leave it out.", "Nearly all the compounds of Fr from which the hull is built are copies of like elements' compounds, so a missing competing phase is likelier than usual.", "The gap of a halide in r²SCAN is typically 25 to 35% too narrow, by our tests.", "With spin–orbit coupling a gap in r²SCAN is usually too narrow, so it needn't be nearer the real one than the gap without."], "caution": "Some of these results are doubtful; see the notes after them.", "structure": {"cell": {"a": 9.194}, "sites": [["Fr", "8c", 0.25, 0.25, 0.25], ["Na", "4a", 0, 0, 0], ["Gd", "4b", 0.5, 0.5, 0.5], ["F", "24e", 0.2578, 0, 0]], "relaxed_in": "r²SCAN", "starting_structure": "a guess, made by putting other elements into another crystal's structure, with its cell estimated from like compounds, by learned potentials and a fit to DFT's volumes"}, "values": {"magnetic_order": "ferromagnetic", "kind_of_order_is_decided_in_this_method": false, "net_moment_μB_per_formula_unit": 7.0, "magnetisation_T": 0.42, "site_moments_μB": {"Gd": 6.84}, "with_spin_orbit": {"sizes_of_spin_moments_μB": {"Gd": 6.81}, "net_spin_moment_μB_per_formula_unit": 6.97}, "without_it_on_the_same_k_points": {"sizes_of_spin_moments_μB": {"Gd": 6.84}, "net_spin_moment_μB_per_formula_unit": 7.0}, "list_of_orders": [{"order": "spins opposed in 2/3 of the Gd–Gd pairs at 6.50 Å", "energy_meV_per_magnetic_atom": -0.2}, {"order": "parallel spins", "energy_meV_per_magnetic_atom": 0}, {"order": "spins opposed in half of the Gd–Gd pairs at 6.50 Å", "energy_meV_per_magnetic_atom": 0.0}]}, "ground_state": {"method": "r²SCAN", "program": "dft", "energy_above_hull_meV_per_atom": 0}, "notes_on_the_results": {"notes": ["By their coarse meshes of k-points, the list's energies can be several meV off.", "The lowest orders that were compared lie within 1 meV per magnetic atom of each other, so in this method the crystal would order only below about 10 K, if at all, unless other pairs of spins couple more strongly.", "The magnetic order is undecided, since the lowest states are too close to rank with confidence. One of them has opposed spins and no net moment, and the values are for another.", "This is the lowest state found from three collinear starts. The list's distances and energies, per Gd, are from rougher runs with fewer k-points, on the structure relaxed from parallel spins. With the full k-points, and relaxed only where that promised a gain, the best other state lies within 0.1 meV per Gd of it."]}}